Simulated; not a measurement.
{"series": "Adsorption of HfCp2Cl2 on TiN(111)", "what_changes": "how the surface is ended", "about": "These values are gathered from the members' own records, and the series may have further members that aren't given here. A pair of members is compared in the methods that have both. The methods disagree on it if two put it in opposite orders, each by more than any stated margin, and it's otherwise too close to tell if one is within that margin. Signs are counted likewise. A percentage is null where the mean size is within the margin. Agreement between methods doesn't show that they're right.", "quantities": [{"quantity": "adsorption energy, in eV", "methods_and_checks": ["Plane-wave PAW DFT, with one adsorbate in a periodic slab's cell. A learned potential proposed the poses, r²SCAN+rVV10 relaxed the best, and the other functionals took its lowest structure, which they relaxed again on metals and left as it was elsewhere, so another form may be lower in them. Each value is for the lowest structure found in which the adsorbate stays whole, counted from the clean slab and the free adsorbate, and is negative for binding. A member that reacted in every start, or in effect in its lowest structure, is missing. Reactions weren't searched for and no barrier was calculated, so a member with no remark on a lower product may be only metastable too. Members can also differ in their cell, as each one's coverage shows, and unlike surfaces in their slab's thickness and in how fully they're ended."], "members": [{"member": "TiN(111), with a full layer of NH in the places of the next N", "note": "1.1 per nm²; hydrogen-bonded; its class is unchecked against measurements", "r²SCAN+rVV10": -0.85, "rev-vdW-DF2": -0.71, "vdW-DF2": -0.71}, {"member": "TiN(111), with a full layer of O in the places of the next N", "note": "1.1 per nm²; Cl bonded to the surface's Ti at 2.38 Å, with 3 Ti–N bonds of the slab opened; without the slab its periodic images attract it by 0.08 eV in r²SCAN+rVV10; its class is unchecked against measurements", "r²SCAN+rVV10": -0.93, "rev-vdW-DF2": -0.77, "vdW-DF2": -1.39}, {"member": "TiN(111), with a full layer of O in the places of the next N, and H on one O in three", "note": "1.1 per nm²; hydrogen-bonded; its class is unchecked against measurements", "r²SCAN+rVV10": -1.08, "rev-vdW-DF2": -0.94, "vdW-DF2": -0.92}], "agreement": {"margin": 0.05, "all methods": {"on_each_member's_sign": {"agree": 3, "disagree": 0}, "on_each_pair's_order": {"agree": 2, "disagree": 1}}, "rev-vdW-DF2 against r²SCAN+rVV10": {"on_each_member's_sign": {"agree": 3, "disagree": 0}, "on_each_pair's_order": {"agree": 3, "disagree": 0}, "mean_difference": 0.147, "mean_absolute_difference_as_percent_of_the_mean_size": 15.4, "mean_absolute_difference_in_changes_between_members_as_percent_of_their_mean_size": 8.7}, "vdW-DF2 against r²SCAN+rVV10": {"on_each_member's_sign": {"agree": 3, "disagree": 0}, "on_each_pair's_order": {"agree": 2, "disagree": 1}, "mean_difference": -0.0533, "mean_absolute_difference_as_percent_of_the_mean_size": 26.6, "mean_absolute_difference_in_changes_between_members_as_percent_of_their_mean_size": 269.6}}}]}